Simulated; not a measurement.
{"formula": "CaRhPN", "space_group": "P4/nmm", "property": "orbital make-up of the electronic states", "method": {"name": "r²SCAN, with Löwdin's projections of the states", "program": "our DFT code", "known_error": "In our tests on 61 crystals, our DFT code and VASP agreed within 0.05 eV on a centre and 1 point on a share nine times in ten, but another choice of orbitals often changes a share by 10 to 60% of itself, and typically moves a centre by 0.1 eV, or by 0.3 for an early metal's d and 0.7 for a metal's p."}, "notes": ["Our DFT code projects the states on free atoms' orbitals, made orthogonal by Löwdin's method, and our own script averages over energy, so counts and shares are approximate.", "A shell's centre is the mean energy of the middle 80% of its filled states, over all its element's atoms, and its marks are the means around their 10% and 90% points. Its count includes its share of the bonds, so a formally empty shell has one too.", "What a shell has below the lowest energy that is counted, as in the 2s bands of N, O and F, is left out, so its count can be short.", "Energies are from the Fermi level, and states are counted down to −12 eV. A shell may have gaps between its marks, so its centre is a mean and needn't be a level. Weight in a distant band can pull a mark far out, and the centre too.", "Densities of states are of both spins, and are converged to about 5%, except beside narrow peaks and in dips. Those at the Fermi level are averaged over about 0.1 eV, so beside a steep edge they take in its tail.", "The rest of the states lies in shells that aren't named, such as most elements' outer s, or in no orbital, as between the atoms. Most metals' empty p shells aren't projected on, so their neighbours' counts and shares take in part of that weight.", "The empty d shell of Ca is projected on for the shares, and not for the counts.", "The d shell of Ca is wide enough to take in part of the neighbours' states, so its weight at the Fermi level can be too high."], "values": {"filled_shells": {"Rh 4d": {"electrons_per_atom": 8.4, "centre_eV": -3.75, "lower_mark_eV": -6.7, "upper_mark_eV": -1.7}, "P 3p": {"electrons_per_atom": 3.0, "centre_eV": -5.96, "lower_mark_eV": -9.1, "upper_mark_eV": -2.4}, "N 2p": {"electrons_per_atom": 4.5, "centre_eV": -4.06, "lower_mark_eV": -6.4, "upper_mark_eV": -2.0}}, "states_at_the_fermi_level_per_eV_per_atom": 0.19, "mean_states_per_eV_per_atom_in_ranges_from_the_fermi_level": {"−1.5 to 0 eV": 0.21, "−0.3 to 0 eV": 0.22, "0 to 0.3 eV": 0.16, "0 to 1.5 eV": 0.25}, "shares_at_the_fermi_level_percent": {"Rh 4d": 31, "P 3p": 22, "N 2p": 20, "Ca 3d": 14, "the rest": 13}, "states_at_the_fermi_level_per_eV_per_atom_of_its_element": {"Ca 3d": 0.11, "Rh 4d": 0.23, "P 3p": 0.17, "N 2p": 0.15}}, "structure": {"origin_choice": 2, "cell": {"a": 3.84, "c": 8.089}, "sites": [["Ca", "2c", 0.25, 0.25, 0.3495], ["Rh", "2a", 0.75, 0.25, 0], ["P", "2c", 0.25, 0.25, 0.8377], ["N", "2c", 0.25, 0.25, 0.6375]], "relaxed_in": "r²SCAN", "starting_structure": "a guess, made by putting other elements into another crystal's structure, and relaxing or resizing it with learned potentials"}, "ground_state": {"method": "r²SCAN", "program": "our DFT code", "energy_above_hull_meV_per_atom": 0, "magnetic_order": "none"}, "notes_on_the_results": {"notes": ["Within 1.5 eV of the Fermi level the density of states, per eV and atom and averaged over about 0.1 eV, is highest (0.44) at +1.40 eV. Within 1.5 eV of the Fermi level it is lowest (0.041) at −1.15 eV."]}, "run_times": {"this_property": ["Our DFT code, r²SCAN single point with density of states, 2 runs (8 atoms, 405 k-points, 2,312-point k-mesh for the density of states): 27 to 31 s each on 4 vCPUs (AMD EPYC).", "Of these, the runs added for the analysis of the shells (methods run: r²SCAN) used 2.1 vCPU-minutes.", "Of these, the runs added for the analysis of the Fermi level (methods run: r²SCAN) used 1.8 vCPU-minutes.", "A calculation may also rest on runs that weren't added for it."]}}